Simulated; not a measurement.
{"material": "amorphous Si₇₄Y₂₆ oxide", "family": "silicate, aluminate and oxynitride glasses", "design": {"Al": 0, "Mg": 0, "Sr": 0, "La": 0, "Y": 26, "Sc": 0, "Ta": 0, "Ti": 0, "nitrogen": 0}, "nominal_atomic_percent": {"Si": 25.78, "Y": 9.06, "O": 65.16}, "method": "One small cell of this glass, which a learned potential quenched from the melt. r²SCAN in the DFT code relaxed the atoms without spin, in a cell whose volume the potential had set, and HSE06 was run on the result. A gap lies between a cell's highest filled and lowest empty levels at Γ, so tail and defect states count. The formation energy is from the elements' crystals and O₂ and N₂ molecules, with no correction. The quench is many orders of magnitude faster than any real melt's, and the glass has no hydrogen or pores, so a deposited film may be denser or lighter. This composition may crystallise or unmix when it is really melted.", "check_against_measurements": "None of these values has been checked against measurements.", "atoms_in_the_cell": {"O": 51, "Si": 21, "Y": 6}, "shows_crystalline_order": false, "formation_energy_ev_per_atom": -3.057, "r2scan_gap_ev": 4.845, "hse06_gap_ev": 5.926, "relaxation": {"converged": true, "steps": 6, "energy_change_ev": -0.125, "largest_force_left_ev_per_angstrom": 0.048}, "structure_from_the_learned_potential": {"cubic_cell_side_angstrom": 10.413, "positions_angstrom": {"O": [[4.463, 9.393, 0.064], [6.012, 9.472, 7.756], [5.013, 6.518, 3.179], [10.306, 6.638, 6.634], [7.587, 10.397, 1.639], [10.003, 1.123, 1.034], [7.711, 2.525, 0.761], [6.991, 6.196, 7.503], [3.758, 3.861, 10.158], [9.343, 4.211, 2.761], [2.569, 2.928, 4.844], [0.083, 9.685, 9.868], [0.794, 2.167, 3.094], [5.165, 5.168, 5.999], [6.275, 3.696, 7.881], [3.116, 0.802, 3.384], [4.555, 0.532, 6.084], [6.925, 8.288, 2.932], [3.064, 3.188, 2.29], [4.49, 9.115, 3.631], [0.44, 7.543, 1.028], [6.242, 6.369, 0.824], [8.418, 8.56, 7.101], [3.186, 9.409, 7.595], [0.374, 6.753, 3.632], [8.585, 1.719, 3.124], [1.733, 5.462, 9.629], [1.184, 3.682, 7.036], [7.115, 10.072, 5.31], [3.819, 3.128, 7.056], [9.961, 7.442, 8.917], [9.807, 3.101, 5.056], [7.6, 5.793, 4.926], [5.899, 2.766, 5.339], [0.266, 1.866, 9.041], [8.163, 0.746, 7.464], [4.351, 0.926, 8.798], [3.568, 6.048, 1.083], [9.551, 8.928, 2.802], [5.378, 4.163, 1.766], [2.216, 0.671, 0.084], [2.263, 9.441, 5.153], [1.753, 1.177, 6.658], [0.556, 9.261, 7.096], [5.817, 7.626, 5.383], [4.566, 1.599, 0.891], [1.88, 8.855, 2.732], [8.403, 8.216, 0.551], [4.228, 6.319, 9.014], [8.244, 4.979, 9.512], [8.827, 4.133, 7.247]], "Si": [[5.604, 7.897, 3.798], [9.951, 8.26, 10.332], [8.473, 1.352, 1.509], [4.574, 10.341, 7.548], [0.592, 0.804, 10.186], [1.967, 9.932, 6.645], [4.184, 3.149, 1.119], [2.356, 2.278, 3.399], [3.86, 0.468, 10.298], [9.753, 2.798, 3.487], [2.372, 2.764, 6.456], [5.287, 3.628, 6.537], [2.902, 9.611, 3.7], [7.451, 9.869, 6.857], [3.279, 5.445, 9.959], [8.113, 8.917, 2.039], [9.918, 8.036, 7.347], [7.535, 4.712, 8.071], [6.418, 6.193, 5.918], [0.496, 7.966, 2.621], [5.013, 5.823, 1.737]], "Y": [[5.582, 7.797, 9.551], [0.13, 5.15, 8.398], [5.745, 0.918, 4.402], [7.753, 4.556, 1.165], [9.657, 5.414, 4.856], [9.786, 2.059, 7.087]]}}, "structure_relaxed_by_dft": {"cubic_cell_side_angstrom": 10.413, "positions_angstrom": {"O": [[4.494, 9.408, 0.083], [5.994, 9.48, 7.745], [5.007, 6.487, 3.23], [10.32, 6.663, 6.642], [7.564, 0.003, 1.62], [10.003, 1.116, 1.015], [7.72, 2.519, 0.746], [7.041, 6.203, 7.476], [3.76, 3.889, 10.162], [9.337, 4.199, 2.757], [2.575, 2.903, 4.832], [0.116, 9.657, 9.903], [0.782, 2.167, 3.055], [5.189, 5.156, 6.008], [6.308, 3.724, 7.907], [3.074, 0.766, 3.369], [4.52, 0.549, 6.07], [6.867, 8.303, 2.91], [3.067, 3.156, 2.278], [4.433, 9.076, 3.658], [0.363, 7.469, 1.038], [6.247, 6.363, 0.886], [8.415, 8.574, 7.036], [3.178, 9.409, 7.584], [0.355, 6.738, 3.642], [8.595, 1.705, 3.112], [1.805, 5.562, 9.575], [1.216, 3.685, 7.03], [7.08, 10.087, 5.29], [3.833, 3.13, 7.061], [9.899, 7.456, 8.912], [9.806, 3.073, 5.045], [7.61, 5.782, 4.899], [5.972, 2.763, 5.403], [0.283, 1.815, 9.023], [8.152, 0.739, 7.457], [4.337, 0.927, 8.776], [3.571, 6.04, 1.116], [9.507, 8.896, 2.773], [5.381, 4.153, 1.789], [2.235, 0.672, 0.096], [2.191, 9.417, 5.142], [1.759, 1.176, 6.655], [0.541, 9.285, 7.117], [5.835, 7.616, 5.389], [4.591, 1.606, 0.866], [1.827, 8.844, 2.699], [8.352, 8.26, 0.52], [4.338, 6.349, 9.067], [8.253, 5.012, 9.534], [8.862, 4.179, 7.255]], "Si": [[5.573, 7.888, 3.816], [9.918, 8.251, 10.336], [8.479, 1.351, 1.504], [4.554, 10.338, 7.522], [0.609, 0.784, 10.186], [1.96, 9.934, 6.645], [4.188, 3.153, 1.11], [2.338, 2.247, 3.384], [3.874, 0.473, 10.284], [9.747, 2.788, 3.478], [2.392, 2.75, 6.446], [5.313, 3.629, 6.578], [2.853, 9.581, 3.693], [7.43, 9.879, 6.838], [3.328, 5.487, 9.975], [8.07, 8.937, 2.03], [9.906, 8.055, 7.343], [7.567, 4.738, 8.084], [6.439, 6.182, 5.908], [0.454, 7.929, 2.621], [5.013, 5.812, 1.774]], "Y": [[5.68, 7.828, 9.606], [0.208, 5.184, 8.362], [5.732, 0.971, 4.408], [7.764, 4.547, 1.18], [9.665, 5.37, 4.897], [9.748, 2.084, 7.103]]}}, "run_times": ["a learned potential's quench at 7 K/ps in LAMMPS, 4 melts to a run, 4 runs (399 atoms): 3,291 to 5,253 s each on 4 vCPUs (AMD EPYC).", "a learned potential's quench of 6 small cells in LAMMPS (83 atoms): 158 s on 4 vCPUs (Intel Xeon).", "r²SCAN relaxation, 6 runs (78 to 83 atoms): 23 to 38 s each on 16 vCPUs (AMD EPYC).", "r²SCAN single point, 6 runs (78 to 83 atoms): 5 to 8 s each on 16 vCPUs (AMD EPYC).", "HSE06 single point, 6 runs (78 to 83 atoms): 11 to 18 s each on 16 vCPUs (AMD EPYC)."]}